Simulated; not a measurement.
{"formula": "Cs2CeP2S7", "space_group": "C2", "property": "effective masses", "method": {"name": "r²SCAN+rVV10 without spin–orbit coupling or phonons, as the bare bands' conductivity masses, averaged over each edge's carriers at 300 K", "program": "The DFT code and BoltzTraP2 26.3.1"}, "notes": ["A carrier's mass is the harmonic mean over directions.", "The distance to the next band is the least at one k-point, among the states within 0.1 eV of the edge.", "A density-of-states mass is that of one band with both spins which would hold as many carriers.", "The moments are held in their order, which a real crystal may have lost at 300 K. Another order, even of nearly the same energy, can halve or double a heavy mass.", "Values are capped at 50 mₑ. A heavier mass is only rough, and the interpolation's noise can make it far too light.", "Coordinates of k are in the reciprocal axes of the conventional cell.", "The remaining notes are on the crystal's structure and ground state.", "r²SCAN leaves the 4f electron of trivalent Ce at the Fermi level, which can make an insulator a metal. A partly filled 4f shell has several states in r²SCAN, and a calculation can end in one that is up to 0.1 eV per atom above the lowest.", "r²SCAN+rVV10 can choose the wrong magnetic order, or give one to a crystal that really has none."], "caution": "Some of these results are doubtful; see the notes after them.", "values": {"electron_mass_mₑ": 30, "electron_masses_by_direction_mₑ": {"along b": 11, "along a": "over 50", "normal to the ab plane": "over 50"}, "electron_density_of_states_mass_mₑ": 7.7, "effective_density_of_conduction_states_at_300_K_per_cm3": 5.4e+20, "conduction_bottom_at": "zone-boundary point k = (1, 0, −0.5)", "distance_to_the_next_conduction_band_of_its_spin_eV": 0.01, "distance_to_the_conduction_bottom_of_the_other_spin_eV": 0.5, "hole_mass_mₑ": "over 50", "hole_masses_by_direction_mₑ": {"along b": "over 50", "along a": "over 50", "normal to the ab plane": "over 50"}, "hole_density_of_states_mass_mₑ": 14, "effective_density_of_valence_states_at_300_K_per_cm3": 1.3e+21, "valence_top_at": "zone-boundary point k = (1, 0, 0)", "distance_to_the_next_valence_band_of_its_spin_eV": 0.0, "distance_to_the_valence_top_of_the_other_spin_eV": 1.09}, "structure": {"cell": {"a": 22.886, "b": 6.891, "c": 9.151, "beta": 101.02}, "sites": [["Cs", "4c", 0.0252, -0.0027, 0.2498], ["Cs", "4c", 0.1979, 1, 0.8659], ["Ce", "4c", 0.1567, 0.515, 0.4513], ["P", "4c", 0.0303, 0.4969, 0.6102], ["P", "4c", 0.2028, 0.9749, 0.2831], ["S", "4c", 0.023, 0.4968, 0.2393], ["S", "4c", 0.0803, 0.7407, 0.6051], ["S", "4c", 0.0818, 0.2585, 0.6006], ["S", "4c", 0.1576, 0.224, 0.2141], ["S", "4c", 0.1574, 0.7423, 0.1785], ["S", "4c", 0.214, 0.4925, 0.7636], ["S", "4c", 0.2123, 0.9237, 0.508]], "relaxed_in": "r²SCAN+rVV10", "starting_structure": "a guess, made by putting other elements into another crystal's structure, and relaxing or resizing it with learned potentials"}, "ground_state": {"method": "r²SCAN+rVV10", "program": "dft", "energy_above_hull_meV_per_atom": 3, "magnetic_order": "ferromagnetic", "kind_of_order_is_decided_in_this_method": false}, "notes_on_the_results": {"notes": ["Electrons, whose edge lies at the zone-boundary point k = (1, 0, −0.5): 10.8 mₑ along b, 140 along a and 1300 normal to the ab plane, with a harmonic mean of 29.8. Their density-of-states mass, that of one band with both spins which would hold as many carriers as all their valleys do, is 7.70 mₑ. At the edge's own wavevector, the next band of its spin lies 0.08 eV higher. Among the states within 0.1 eV of the edge, that vertical distance falls to about 0.01 eV. The other spin's edge lies about 0.50 eV higher.", "The valence band comes within 0.02 eV of its top at the zone-boundary point k = (1, 0, −0.5) too.", "Holes, whose edge lies at the zone-boundary point k = (1, 0, 0): 120 mₑ along b, 390 along a and over 100000 normal to the ab plane, with a harmonic mean of 280. Their band comes within 0.02 eV of that edge at the zone-boundary point k = (1, 0, −0.5), where the gap counts as direct. Their density-of-states mass, that of one band with both spins which would hold as many carriers as all their valleys do, is 14.1 mₑ. At the edge's own wavevector, the next band of its spin lies 0.04 eV lower. Among the states within 0.1 eV of the edge, that vertical distance falls to zero. The other spin's edge lies about 1.09 eV lower.", "HSE06 puts the conduction bottom at zone-boundary point k = (0, 0, 0.5), so the electrons' masses may differ from these.", "HSE06 puts the valence top at Γ, so the holes' masses may differ from these.", "The gap of these bands, 0.95 eV, is well under HSE06's, 3.32, so their edges may be other states than the real ones, or have other shapes.", "The conduction band may be cerium's 4f, which r²SCAN misplaces.", "The remaining notes are on the crystal's structure and ground state.", "The magnetic order is undecided, since the lowest states are too close to rank with confidence.", "Beside the open 4f shell of trivalent Ce, the gap in r²SCAN+rVV10 usually opens at the 4f levels, and one of this size was typically a third of HSE06's in our tests."], "on_the_method": {"known_error": "We have no test on magnets or on bands as narrow as its electrons' and holes', whose masses depend strongly on the functional, and whose real carriers often hop as small polarons."}}, "run_times": {"this_property": ["r²SCAN+rVV10 single point with band energies, 5 runs (24 atoms, 72 k-points, spin-polarised): from 8.3 min (bands at 56 k-points) to 39 min (bands at 320 k-points) on 16 vCPUs, summing to 1.9 h.", "BoltzTraP2, band interpolation and Boltzmann transport (24 atoms, 9 bands, 63 irreducible k-points): 3 s on 4 vCPUs (AMD EPYC).", "Together these used 31 vCPU-hours."]}}